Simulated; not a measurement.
{"formula": "Ba3Ge6O9N4", "space_group": "P3", "property": "band gap", "method": {"name": "HSE06, without phonons or spin–orbit coupling, but for the values that name the coupling", "program": "dft"}, "notes": ["HSE06's band edges were sought on its k-mesh, at points where the ground state's bands lie at or near their edges, and where its own levels pointed to a narrower gap. So a place that symmetry doesn't fix is usually taken from those bands, and is only rough.", "Coordinates of k are in the reciprocal axes of the conventional cell."], "values": {"band_gap_eV": 4.76, "gap_type": "indirect", "valence_top_at": "near k = (0.33, 0.33, 0.23)", "conduction_bottom_at": "Γ", "least_direct_gap_eV": 4.87, "least_direct_gap_at": "Γ", "band_gap_with_spin_orbit_eV": 4.76}, "structure": {"cell": {"a": 7.54, "c": 6.974}, "sites": [["Ba", "1a", 0, 0, 0], ["Ba", "1b", "1/3", "2/3", 0.1364], ["Ba", "1c", "2/3", "1/3", 0.1728], ["Ge", "3d", 0.037, 0.7818, 0.4745], ["Ge", "3d", 0.4456, 0.0672, 0.6996], ["O", "3d", 0.0043, 0.3745, 0.9327], ["O", "3d", 0.1165, 0.42, 0.5178], ["O", "3d", 0.2935, 0.2886, 0.2378], ["N", "1a", 0, 0, 0.5334], ["N", "3d", 0.4197, 0.2936, 0.6432]], "relaxed_in": "r²SCAN", "starting_structure": "a guess, made by putting other elements into another crystal's structure, and relaxing or resizing it with learned potentials"}, "ground_state": {"method": "r²SCAN", "program": "dft", "energy_above_hull_meV_per_atom": 1, "band_gap_eV": 3.73, "magnetic_order": "none"}, "notes_on_the_results": {"notes": ["Spin–orbit coupling doesn't change the gap in r²SCAN on this structure, and so is taken not to change HSE06's."], "on_the_method": {"known_error": "In our tests on crystals other than halides to which it gave 4 to 6 eV, HSE06 missed 14 measured band gaps by 0.4 eV on average, nearly always too narrow, and 28 edges of absorption by as much, either way."}}, "run_times": {"this_property": ["HSE06 single point with band energies (22 atoms, 18 k-points, bands at 3 k-points): 48 s on 16 vCPUs (AMD EPYC).", "r²SCAN+SOC single point with band energies (22 atoms, 36 k-points, with a search for the band edges over many further k-points): 72 s on 16 vCPUs (AMD EPYC).", "Together these used 32 vCPU-minutes.", "Of these, the runs added for a study of the band edges with spin–orbit coupling (methods run: r²SCAN+SOC) used 19 vCPU-minutes.", "A calculation may also rest on runs that weren't added for it."]}}